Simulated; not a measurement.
{"material": "F-43m GaP(110) on Fd-3m MgSc₂S₄(110)", "family": "junctions of semiconductors and insulators", "design": {"substrate": "MgSc2S4", "film": "GaP", "fit": 1}, "method": "One abrupt interface between two stoichiometric slabs in vacuum, at 0 K, with the film strained to the substrate. Indices are on the axes of each space group's standard setting. Each crystal was relaxed beforehand in r²SCAN+rVV10 in VASP. The learned potential PET-MAD ranked its faces and endings, and with D3 chose the arrangement, and but for magnetic metals and some other magnets set the film's thinning and inner displacements and each slab's far face, which DFT holds as they are. r²SCAN+rVV10 in our DFT code (PAW, 480 eV, dipole correction) relaxed up to 6 Å on each side of the interface, and the same atoms of each slab alone, for up to three pairs of endings. The values are those of the pair with the highest work of separation less the cost of its two cuts, which is the potential's less what the bare slabs gain in DFT. Band edges are those of the unstrained bulk crystals in HSE06, plus any spin–orbit shift from r²SCAN in VASP, lined up by the atoms' potentials in each slab's middle, and followed to the interface along any field there.", "check_against_measurements": {"summary": "The valence offsets were compared with published measurements on 103 pairs, whatever face was measured, and the conduction offsets on 40, many of them derived from measured gaps. They were 0.91 and 0.93 eV off (root mean square). Half of the valence offsets were within 0.38 eV, but 19 missed by over 1 eV, and the worst by 3.9 eV. Sorted afterwards, those with a face that is said to be made neutral by a partly filled plane, or with a warning of a field, did no better than predicting no change, and those with a gap of over 6 eV were about 1.2 eV off. The work and the dipole are unchecked. About a fifth of the library was added after this comparison: most of its magnets, ordered alloys and semimetals, every crystal of over 24 atoms, and those with Pr, Nd or a noble gas.", "properties": {"valence offset": {"bar": "missed, with a mean error in a change of 0.92 eV, against a bar of 0.35 and 1.76 for predicting no change", "least_change_taken_as_resolved": "0.95 eV"}, "conduction offset": {"bar": "missed, with a mean error in a change of 0.70 eV, against a bar of 0.35 and 1.42 for predicting no change", "least_change_taken_as_resolved": "0.95 eV"}}}, "known_limit": "Our DFT code often warns that a k-mesh, which is shifted off Γ, lacks the crystal's symmetry. For 107 bulk crystals with that warning, the HSE06 gaps were within 0.1 eV of VASP's. Its effect on the slabs is untested.", "warnings": ["Nothing tests how far the two crystals would react in time, or whether this interface could be grown. Other faces, endings or oxygen contents can give very different values."], "caution": "Some of these results are doubtful; see the notes after them.", "substrate": {"formula": "MgSc2S4", "space_group": "Fd-3m", "lattice_lengths_A": [10.634, 10.634, 10.634], "face": "(110)", "cells_in_the_ending": 1, "outer_planes_before_relaxing": "ScS₂, Mg₂Sc₂S₄ at 2.0 Å (the cut goes through a plane of Sc₂S₄, and leaves it partly filled, with ScS₂)", "on_the_relaxed_bare_face": "each element's outermost atom lies at a depth of 0.0 Å for S, 0.5 Å for Sc and 1.8 Å for Mg", "hse06_gap_eV": 2.61, "r2scan_rvv10_gap_without_spin_orbit_coupling_eV": 1.96, "spin_orbit_coupling_included": false, "bare_ionisation_energy_eV": 6.82, "bare_electron_affinity_eV": 4.22}, "film": {"formula": "GaP", "space_group": "F-43m", "lattice_lengths_A": [5.434, 5.434, 5.434], "face": "(110)", "cells_in_the_ending": 1, "outer_planes_before_relaxing": "GaP, GaP at 1.9 Å", "on_the_relaxed_bare_face": "each element's outermost atom lies at a depth of 0.0 Å for P and 0.6 Å for Ga", "note": "The lattice lengths are the unstrained crystal's, and the bare levels the strained film's.", "hse06_gap_eV": 2.21, "r2scan_rvv10_gap_without_spin_orbit_coupling_eV": 1.79, "spin_orbit_coupling_included": true, "bare_ionisation_energy_eV": 5.68, "bare_electron_affinity_eV": 3.47}, "fit": "4 cells of GaP(110) on 1 of MgSc₂S₄(110), with [1-10] along [1-10], in 80.0 Å² and 150 atoms; the film is strained by −2.2% and −2.2% in the plane and +1.4% along its normal", "values": {"valence_offset_eV": 1.6, "conduction_offset_eV": 1.21, "work_of_separation_J_per_m2": 0.7, "shortest_distance_across_A": 2.34, "interface_dipole_eV": 0.46, "alignment": "staggered (type II), with the lower conduction edge in MgSc₂S₄ and the higher valence edge in GaP"}, "standard_errors": {}, "definitions": {"valence_offset_eV": "The film's valence edge less the substrate's.", "conduction_offset_eV": "The film's conduction edge less the substrate's.", "work_of_separation_J_per_m2": "The energy to part the interface into two relaxed slabs, with the film still strained.", "shortest_distance_across_A": "The shortest distance between an atom of the substrate and one of the film.", "interface_dipole_eV": "How far joining raises the film's levels against the substrate's, from where a common vacuum level puts them."}, "search": ["the learned potential PET-MAD, with D3's dispersion, relaxed 32 placings, and has a work of separation of 0.73 J/m² for this one", "MgSc₂S₄ ends, before relaxing and in one cell of its face, in ScS₂, Mg₂Sc₂S₄ at 2.0 Å (the cut goes through a plane of Sc₂S₄, and leaves it partly filled, with ScS₂)", "GaP ends, before relaxing and in one cell of its face, in GaP, GaP at 1.9 Å"], "other_endings": [], "bonding": "shortest distance across 2.34 Å (Ga–S, the film's atom first); contacts within 1.17 times their covalent radii and 0.7 Å of both atoms' shortest: Ga–S 2.5 per nm² at 2.34–2.49 Å, P–Sc 2.5 per nm² at 2.72 Å, Ga–Sc 1.3 per nm² at 2.97 Å", "structure": {"cell_A": [[7.52, 0.0, 0.0], [0.0, 10.634, 0.0], [0.0, 0.0, 51.84]], "symbols": "S Sc S Mg Mg Sc Sc S S S S S S Sc Sc S S Mg Mg Sc Sc S S S S S S Sc Sc S S Mg Mg Sc Sc S S S S S S Sc Sc S S Mg Mg Sc Sc S S S S S S Sc Sc S S Mg Mg Sc Sc S S S S S Sc S Ga P Ga P Ga P Ga P Ga P Ga P Ga P Ga P Ga P Ga P Ga P Ga P Ga P Ga P Ga P Ga P Ga P Ga P Ga P Ga P Ga P Ga P Ga P Ga P Ga P Ga P Ga P Ga P Ga P Ga P Ga P Ga P Ga P Ga P Ga P Ga P Ga P Ga P Ga P Ga P", "substrate_atoms": 70, "positions_from_the_learned_potential_A": [[3.78, 6.37, 6.59], [3.76, 4.11, 7.11], [3.76, 1.55, 6.92], [3.76, 7.93, 8.42], [7.52, 5.18, 8.99], [2.06, 1.17, 8.77], [5.46, 1.18, 8.77], [5.6, 3.83, 8.73], [5.71, 9.4, 8.67], [1.92, 3.83, 8.72], [1.8, 9.39, 8.66], [3.76, 1.48, 10.54], [0.0, 1.29, 10.32], [0.0, 9.35, 10.43], [3.76, 4.07, 10.62], [3.76, 6.58, 10.64], [7.52, 6.78, 10.68], [0.0, 2.66, 12.43], [3.76, 0.0, 12.43], [5.64, 6.65, 12.43], [1.88, 6.65, 12.43], [1.77, 9.23, 12.43], [1.99, 4.07, 12.43], [5.75, 9.23, 12.43], [5.53, 4.07, 12.43], [0.0, 6.72, 14.2], [3.76, 6.57, 14.2], [3.76, 3.99, 14.31], [0.0, 9.3, 14.31], [0.0, 1.25, 14.42], [3.76, 1.41, 14.42], [3.76, 7.98, 16.19], [0.0, 5.32, 16.19], [1.88, 1.33, 16.19], [5.64, 1.33, 16.19], [5.53, 3.91, 16.19], [5.75, 9.38, 16.19], [1.99, 3.91, 16.19], [1.77, 9.38, 16.19], [3.76, 1.41, 17.96], [0.0, 1.25, 17.96], [0.0, 9.3, 18.07], [3.76, 3.99, 18.07], [3.76, 6.57, 18.18], [0.0, 6.72, 18.18], [0.0, 2.59, 19.87], [3.76, 10.56, 19.89], [5.65, 6.72, 19.94], [1.87, 6.73, 19.95], [1.73, 9.26, 19.96], [1.93, 4.1, 20.02], [5.79, 9.26, 19.96], [5.59, 4.1, 20.01], [0.0, 6.77, 21.72], [3.76, 6.62, 21.7], [3.77, 4.08, 21.83], [0.01, 9.34, 21.96], [0.01, 1.42, 22.06], [3.77, 1.47, 21.81], [3.77, 8.12, 23.7], [0.02, 4.48, 22.42], [2.06, 1.26, 23.59], [5.48, 1.27, 23.58], [5.56, 3.88, 23.67], [5.76, 9.5, 23.7], [1.98, 3.88, 23.68], [1.78, 9.49, 23.7], [3.78, 1.43, 25.49], [3.78, 4.19, 25.44], [3.79, 6.6, 25.6], [1.9, 5.34, 44.63], [0.02, 6.49, 45.25], [0.03, 7.62, 43.16], [1.9, 3.66, 43.05], [1.9, 4.98, 41.1], [0.02, 6.34, 41.15], [0.02, 7.61, 39.19], [1.9, 3.65, 39.19], [1.9, 4.96, 37.24], [0.02, 6.31, 37.24], [0.02, 7.61, 35.29], [1.9, 3.65, 35.29], [1.9, 4.96, 33.34], [0.02, 6.31, 33.34], [0.02, 7.6, 31.4], [1.91, 3.69, 31.38], [1.94, 5.01, 29.41], [0.02, 6.33, 29.43], [0.02, 8.06, 27.83], [1.96, 3.72, 27.43], [1.9, 0.02, 44.63], [0.02, 1.17, 45.25], [0.03, 2.3, 43.16], [1.9, 8.98, 43.05], [1.9, 10.29, 41.1], [0.02, 1.02, 41.15], [0.02, 2.3, 39.19], [1.9, 8.97, 39.19], [1.9, 10.27, 37.24], [0.02, 1.0, 37.24], [0.02, 2.3, 35.29], [1.9, 8.97, 35.29], [1.9, 10.27, 33.34], [0.02, 1.0, 33.34], [0.02, 2.34, 31.43], [1.89, 8.97, 31.41], [1.9, 10.22, 29.41], [0.02, 0.99, 29.52], [0.02, 2.59, 27.87], [1.9, 9.21, 27.33], [5.66, 5.34, 44.63], [3.78, 6.49, 45.25], [3.79, 7.62, 43.16], [5.66, 3.66, 43.05], [5.66, 4.98, 41.1], [3.78, 6.34, 41.15], [3.78, 7.61, 39.19], [5.66, 3.65, 39.19], [5.66, 4.96, 37.24], [3.78, 6.31, 37.24], [3.78, 7.61, 35.29], [5.66, 3.65, 35.29], [5.66, 4.96, 33.34], [3.78, 6.31, 33.34], [3.78, 7.62, 31.39], [5.66, 3.69, 31.38], [5.63, 5.01, 29.41], [3.78, 6.39, 29.41], [3.78, 7.85, 27.53], [5.61, 3.72, 27.42], [5.66, 0.02, 44.63], [3.78, 1.17, 45.25], [3.79, 2.3, 43.16], [5.66, 8.98, 43.05], [5.66, 10.29, 41.1], [3.78, 1.02, 41.15], [3.78, 2.3, 39.19], [5.66, 8.97, 39.19], [5.66, 10.27, 37.24], [3.78, 1.0, 37.24], [3.78, 2.3, 35.29], [5.66, 8.97, 35.29], [5.66, 10.27, 33.34], [3.78, 1.0, 33.34], [3.78, 2.33, 31.42], [5.67, 8.97, 31.41], [5.67, 10.22, 29.41], [3.78, 0.92, 29.56], [3.78, 2.29, 27.75], [5.66, 9.22, 27.32]], "relaxed_positions_A": [[3.78, 6.37, 6.59], [3.76, 4.11, 7.11], [3.76, 1.55, 6.92], [3.76, 7.93, 8.42], [7.52, 5.18, 8.99], [2.06, 1.17, 8.77], [5.46, 1.18, 8.77], [5.6, 3.83, 8.73], [5.71, 9.4, 8.67], [1.92, 3.83, 8.72], [1.8, 9.39, 8.66], [3.76, 1.48, 10.54], [0.0, 1.29, 10.32], [0.0, 9.35, 10.43], [3.76, 4.07, 10.62], [3.76, 6.58, 10.64], [7.52, 6.78, 10.68], [0.0, 2.66, 12.43], [3.76, 0.0, 12.43], [5.64, 6.65, 12.43], [1.88, 6.65, 12.43], [1.77, 9.23, 12.43], [1.99, 4.07, 12.43], [5.75, 9.23, 12.43], [5.53, 4.07, 12.43], [0.0, 6.72, 14.2], [3.76, 6.57, 14.2], [3.76, 3.99, 14.31], [0.0, 9.3, 14.31], [0.0, 1.25, 14.42], [3.76, 1.41, 14.42], [3.76, 7.98, 16.19], [0.0, 5.32, 16.19], [1.88, 1.33, 16.19], [5.64, 1.33, 16.19], [5.53, 3.91, 16.19], [5.75, 9.38, 16.19], [1.99, 3.91, 16.19], [1.77, 9.38, 16.19], [3.76, 1.41, 17.96], [0.0, 1.25, 17.96], [0.0, 9.3, 18.07], [3.76, 3.99, 18.07], [3.76, 6.57, 18.18], [0.0, 6.72, 18.18], [0.0, 2.63, 19.95], [3.76, 10.55, 19.88], [5.63, 6.69, 19.94], [1.89, 6.69, 19.94], [1.74, 9.24, 19.94], [1.98, 4.09, 19.95], [5.79, 9.24, 19.95], [5.54, 4.09, 19.95], [0.0, 6.79, 21.7], [3.76, 6.6, 21.71], [3.76, 4.06, 21.79], [0.01, 9.37, 21.95], [0.01, 1.34, 22.06], [3.77, 1.45, 21.81], [3.77, 8.08, 23.74], [0.01, 4.99, 23.2], [2.06, 1.22, 23.59], [5.47, 1.22, 23.59], [5.53, 3.84, 23.68], [5.75, 9.46, 23.69], [2.01, 3.83, 23.69], [1.78, 9.45, 23.69], [3.77, 1.41, 25.48], [3.77, 4.16, 25.51], [3.78, 6.57, 25.62], [1.9, 5.33, 44.7], [0.02, 6.48, 45.31], [0.03, 7.6, 43.22], [1.9, 3.64, 43.11], [1.9, 4.96, 41.17], [0.02, 6.32, 41.21], [0.02, 7.6, 39.25], [1.9, 3.64, 39.25], [1.9, 4.94, 37.3], [0.02, 6.3, 37.3], [0.02, 7.6, 35.35], [1.9, 3.64, 35.35], [1.9, 4.94, 33.41], [0.02, 6.3, 33.41], [0.02, 7.58, 31.46], [1.9, 3.67, 31.43], [1.93, 4.98, 29.46], [0.02, 6.31, 29.47], [0.02, 8.04, 27.89], [1.94, 3.7, 27.46], [1.9, 0.01, 44.7], [0.02, 1.16, 45.31], [0.03, 2.28, 43.22], [1.9, 8.96, 43.11], [1.9, 10.28, 41.17], [0.02, 1.0, 41.21], [0.02, 2.28, 39.25], [1.9, 8.95, 39.25], [1.9, 10.26, 37.3], [0.02, 0.98, 37.3], [0.02, 2.28, 35.35], [1.9, 8.95, 35.35], [1.9, 10.26, 33.41], [0.02, 0.98, 33.41], [0.02, 2.32, 31.49], [1.89, 8.95, 31.46], [1.89, 10.18, 29.45], [0.02, 0.96, 29.58], [0.02, 2.53, 27.93], [1.89, 9.2, 27.35], [5.66, 5.33, 44.7], [3.78, 6.48, 45.31], [3.78, 7.6, 43.22], [5.66, 3.64, 43.11], [5.66, 4.96, 41.17], [3.78, 6.32, 41.21], [3.78, 7.6, 39.25], [5.66, 3.64, 39.25], [5.66, 4.94, 37.3], [3.78, 6.3, 37.3], [3.78, 7.6, 35.35], [5.66, 3.64, 35.35], [5.66, 4.94, 33.41], [3.78, 6.3, 33.41], [3.78, 7.6, 31.45], [5.65, 3.67, 31.43], [5.63, 4.97, 29.46], [3.78, 6.37, 29.45], [3.78, 7.84, 27.58], [5.62, 3.7, 27.45], [5.66, 0.01, 44.7], [3.78, 1.16, 45.31], [3.78, 2.28, 43.22], [5.66, 8.96, 43.11], [5.66, 10.28, 41.17], [3.78, 1.0, 41.21], [3.78, 2.28, 39.25], [5.66, 8.95, 39.25], [5.66, 10.26, 37.3], [3.78, 0.98, 37.3], [3.78, 2.28, 35.35], [5.66, 8.95, 35.35], [5.66, 10.26, 33.41], [3.78, 0.98, 33.41], [3.78, 2.3, 31.48], [5.67, 8.95, 31.46], [5.67, 10.18, 29.45], [3.78, 0.89, 29.61], [3.78, 2.28, 27.81], [5.66, 9.2, 27.35]], "largest_force_eV_per_A": 0.06}, "notes_on_the_results": {"warnings": ["MgSc₂S₄'s bare levels, and so the dipole, are those of its partly filled plane, and may be far from a real surface's. So may the line-up, where the crystals hardly bond."]}, "run_times": ["structure search with the learned potential PET-MAD and D3 (150 atoms): 288 s on 16 vCPUs (AMD EPYC).", "r²SCAN+rVV10 potentials and edges of a bulk crystal in our DFT code, 2 runs (2 to 14 atoms): 3 to 10 s each on 16 vCPUs (AMD EPYC).", "HSE06 band edges of a bulk crystal in our DFT code, 2 runs (2 to 14 atoms): 8 to 12 s each on 16 vCPUs (AMD EPYC, Intel Xeon).", "r²SCAN+rVV10 relaxation of a slab in our DFT code, 3 runs (70 to 150 atoms): 37 to 292 s each on 16 vCPUs (AMD EPYC).", "r²SCAN+rVV10 single point of a slab in our DFT code, 3 runs (70 to 150 atoms): 29 to 115 s each on 16 vCPUs (AMD EPYC)."]}